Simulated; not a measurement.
{"formula": "GaNb3(PO4)6", "space_group": "R3", "property": "Bader charges", "method": {"name": "r²SCAN, with Bader's analysis of the density", "program": "our DFT code", "known_error": "In our tests on over 100 crystals, our DFT code's and VASP's mean charges of an element differed by 0.01 e in the median, and by about 0.3 e at most, in perchlorates, where our DFT code's match a calculation with all the electrons."}, "notes": ["Sites are numbered by element in the order of the structure's list, and are given only where an element's atoms differ by 0.05 e or more.", "A Bader charge is not an oxidation state: in a salt it's usually smaller, and in an alloy it also counts how the atoms share the space.", "Our own script averages the atoms' charges, and gives any maximum of the density on a bond between two like atoms of a non-metal or metalloid to those atoms.", "The remaining notes are on the crystal's structure and ground state.", "In a wide-gap oxide of Ti, V, Nb, Ta, Mo or W, the gap in r²SCAN is typically 0 to 15% below the measured edge of absorption, by our tests."], "structure": {"cell": {"a": 8.607, "c": 22.185}, "sites": [["Ga", "3a", 0, 0, 0.0011], ["Nb", "3a", 0, 0, 0.2181], ["Nb", "3a", 0, 0, 0.4997], ["Nb", "3a", 0, 0, 0.7156], ["P", "9b", 0.0045, 0.726, 0.1054], ["P", "9b", 0.0101, 0.2917, 0.6089], ["O", "9b", 0.0127, 0.1936, 0.2665], ["O", "9b", 0.0191, 0.1938, 0.552], ["O", "9b", 0.0463, 0.8364, 0.7629], ["O", "9b", 0.0541, 0.8468, 0.052], ["O", "9b", 0.1551, 0.682, 0.117], ["O", "9b", 0.1614, 0.6882, 0.8304], ["O", "9b", 0.1718, 0.465, 0.3292], ["O", "9b", 0.182, 0.4631, 0.6169]], "relaxed_in": "r²SCAN", "starting_structure": "a guess, made by putting other elements into another crystal's structure, and relaxing or resizing it with learned potentials"}, "values": {"mean_charges_e": {"Ga": 2.2, "Nb": 3.04, "P": 3.92, "O": -1.45}, "charges_of_unlike_sites_e": {"O1": -1.41, "O2": -1.44, "O3": -1.42, "O4": -1.52, "O5": -1.42, "O6": -1.45, "O7": -1.44, "O8": -1.51}, "mean_basin_volumes_Å3": {"Ga": 6.5, "Nb": 8.8, "P": 2.8, "O": 16.3}}, "ground_state": {"method": "r²SCAN", "program": "our DFT code", "energy_above_hull_meV_per_atom": 0, "magnetic_order": "none"}, "notes_on_the_results": {"notes": ["The basins leave out 7% of the cell, where the density is under 0.001 electrons per bohr³."]}, "run_times": {"this_property": ["Our DFT code, r²SCAN single point with Bader charges (34 atoms, 98 k-points): 23 s on 16 vCPUs (AMD EPYC)."]}}